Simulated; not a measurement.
{"title": "Diffusion of Ti through IrO₂, as an interstitial", "series": ["Guests in IrO₂, between the sites", "Ti in conducting borides, oxides and phosphides, between the sites"], "method": "Plane-wave PAW DFT in our DFT code, in a neutral periodic cell of the ideal crystal, of fixed size, at 0 K, with no zero-point energy or spin–orbit coupling. The learned potential PET-MAD-S 1.6 proposed starting structures, and gives none of the values. r²SCAN relaxed them with quicker settings: a 2×2×2 k-mesh, a smearing of 0.2 eV, coarser grids, larger cores for a host's late metals, and plane waves that fade out around 390 eV. r²SCAN's energies are single points at those structures, on a 5×5×5 mesh (interpolated from a coarser one) with that cutoff at 570 eV and a search for lower electronic and magnetic states, and are extrapolated from a smearing of 0.1 eV to none. PBEsol, RPBE and optB86b-vdW gave single points on the coarse mesh, with spin only where r²SCAN has moments and with those structures stretched to each one's own lattice, and take r²SCAN's correction for the mesh. HSE06 did likewise at r²SCAN's lattice, for r²SCAN's lowest form and highest saddle alone, though a hybrid on so coarse a mesh is unreliable in a conductor.", "search": "The potential found 10 forms and tried 44 paths between them. r²SCAN then made 10 relaxations, screened the saddles that could matter by single points, and made 2 climbing-image elastic bands, from bent starts. No saddle's vibrations were calculated. The search lets the guest push out a host atom that stays near, but adds no other defect to the ideal crystal. This is diffusion through the perfect lattice, while in a real film grain boundaries are often much faster.", "definitions": "The migration barrier is the highest saddle of the lowest path found on which the guest can travel without end, over the defect's lowest form. The highest saddle over the guest's own element is the solution energy plus the barrier. The guest comes from hexagonal close-packed Ti. A relaxation volume is by how much the defect would swell the crystal at a fixed shape (which the bulk modulus also assumes), and directions are on the conventional cell's three axes.", "known_errors": "Interstitials' barriers in compounds haven't been checked against measurements. In tests, a final mesh 1.6 times as dense moved 9 barriers by 0.01 eV on average (0.4% of their size, and 0.03 eV at most), and 21 vacancies' formation energies by 0.03 eV on average (1.4% of their size, and 0.13 eV at most). Cells of twice the size moved 14 barriers by 0.09 eV on average (3.0% of their size, and 0.39 eV at most), and 12 vacancies' formation energies by 0.07 eV on average (2.3% of their size, and 0.29 eV at most). VASP in our DFT code's place moved 7 barriers by 0.01 eV on average (0.3% of their size, and 0.02 eV at most), and 4 vacancies' formation energies by 0.01 eV on average (0.3% of their size, and 0.02 eV at most). The search can miss a lower path or form. Of 53 routes that a test searched again, twice as hard and with other potentials, 4 ended with a saddle or a resting form over 0.1 eV lower, and 2 with one that much higher, by up to 23% of the barrier. ", "doubts": ["Some of these results are doubtful; see the notes after them."], "host": {"name": "IrO₂", "structure": "rutile", "space_group": "P4_2/mnm (136)", "r²SCAN lattice constants, Å": [4.488, 4.488, 3.161], "r²SCAN bulk modulus, GPa": 305, "supercell": "144 sites, at least 12.69 Å from their images", "formation energy, eV per atom": {"r²SCAN": -0.95, "PBEsol": -0.88, "RPBE": -0.61, "optB86b-vdW": -0.95}, "r²SCAN mean Bader charges, e": {"Ir": 1.86, "O": -0.93}, "r²SCAN chemical potentials, in eV from the pure elements'": {"Ir-rich": {"Ir": 0.0, "O": -1.43}, "O-rich": {"Ir": -2.86, "O": 0.0}}}, "values": {"migration barrier, eV": {"r²SCAN": 0.08, "PBEsol": 0.11, "RPBE": 0.03, "optB86b-vdW": 0.11, "HSE06": 0.03}, "solution energy, eV": {"r²SCAN": -2.17, "PBEsol": -1.51, "RPBE": -1.5, "optB86b-vdW": -1.72}, "highest saddle over the guest's own element, eV": {"r²SCAN": -2.08, "PBEsol": -1.4, "RPBE": -1.46, "optB86b-vdW": -1.61}, "directions": "That barrier is for travel along [0 0 1] or any equivalent.", "migration barrier in all three dimensions, eV": {"r²SCAN": 1.58, "PBEsol": 1.51, "RPBE": 1.29, "optB86b-vdW": 1.45}, "agreement": "r²SCAN, PBEsol, RPBE and optB86b-vdW put the migration barrier from 0.03 to 0.11 eV, a spread of 100% of r²SCAN's value."}, "rates": {"about": "Each is log₁₀ of a rate in s⁻¹, as ν exp(−E/kT) with that functional's energy. ν is 1.8 THz, the frequency in a sine-shaped well of the limiting hop's r²SCAN height, length and mass. That leaves out the entropy and the number of equivalent hops, which can add two or more decades, and an error of 0.1 eV is 0.75 decades at 400 °C. Where the barrier is under a few kT, this law doesn't hold.", "one interstitial's passages over the highest saddle": {"100 °C": {"r²SCAN": 11.2, "PBEsol": 10.7, "RPBE": 11.8, "optB86b-vdW": 10.8}, "400 °C": {"r²SCAN": 11.6, "PBEsol": 11.4, "RPBE": 12.0, "optB86b-vdW": 11.5}, "800 °C": {"r²SCAN": 11.9, "PBEsol": 11.7, "RPBE": 12.1, "optB86b-vdW": 11.8}}}, "the lowest form, in r²SCAN": {"form": "The guest lies off the sites, 1.66 Å from the nearest.", "guest's nearest atoms' distances, Å": {"O": [1.94, 1.94, 1.98, 1.98, 2.41, 2.41], "Ir": [2.45, 2.45]}, "guest's Bader charge, e": 1.95, "guest's Bader volume, Å³": 7.2, "guest's moment, μB": 0.0, "relaxation volume, Å³": 12.2, "atoms around the guest (x y z from it, Å)": "O 1.08 1.57 -0.36; O -1.08 -1.57 -0.36; O 1.32 -0.76 1.26; O -1.32 0.76 1.26; O 1.31 -0.78 -1.87; O -1.31 0.78 -1.87; Ir 2.42 0.01 -0.34; Ir -2.42 -0.01 -0.34; Ir 0.04 2.30 1.26; Ir -0.04 -2.30 1.26; Ir 0.02 2.30 -1.94; Ir -0.02 -2.30 -1.94; O 0.84 -3.12 -0.34; O -0.84 3.12 -0.34; O 0.90 1.42 2.85; O -0.90 -1.42 2.85"}, "the highest saddle, in r²SCAN": {"on a hop in which": "the guest moves 1.58 Å", "guest's nearest atoms' distances, Å": {"O": [1.93, 1.93, 1.93, 1.93]}, "guest's Bader charge, e": 1.93, "guest's Bader volume, Å³": 7.4, "guest's moment, μB": 0.0, "relaxation volume, Å³": 13.7, "atoms around the guest (x y z from it, Å)": "O 0.94 1.46 -0.83; O -0.94 -1.46 -0.83; O 1.46 -0.94 0.83; O -1.46 0.94 0.83; Ir 2.37 -0.02 -0.81; Ir -2.37 0.02 -0.81; Ir 0.02 2.37 0.81; Ir -0.03 -2.37 0.81; O 1.40 -0.87 -2.38; O -1.40 0.87 -2.38; O 0.87 1.40 2.38; O -0.87 -1.40 2.38; Ir -0.01 2.29 -2.41; Ir 0.01 -2.29 -2.41; Ir 2.29 0.01 2.41; Ir -2.29 -0.01 2.41; O 3.16 0.84 0.81; O -0.84 3.16 -0.80; O -3.16 -0.84 0.81; O 0.84 -3.16 -0.80"}, "path": {"about": "Energies here are r²SCAN's with the quicker settings, over form A, which is the lowest with the final ones. These hops can be repeated without end, and each round advances the guest by 1.58 Å along [0 0 1] on average.", "forms": {"A": {"energy, eV": 0.0, "form": "The guest lies off the sites, 1.66 Å from the nearest."}}, "hops": [{"from": "A", "to": "A", "in which": "the guest moves 1.58 Å", "top, eV": 0.08}]}, "notes_on_the_results": {"doubts": ["The final run for another saddle fell 0.16 eV into another electronic or magnetic state, and the atoms weren't relaxed again."]}, "run_times": ["r²SCAN relaxation of the perfect supercell, in our DFT code (144 atoms): 59 s on 16 vCPUs (AMD EPYC).", "r²SCAN single points at the full cutoff, on the fine mesh with a search for lower electronic states, and on the coarse mesh, in our DFT code, 4 runs (144 to 145 atoms): 539 to 1,713 s each on 32 vCPUs (AMD EPYC).", "single points in PBEsol, RPBE, optB86b-vdW, in our DFT code, 2 runs (144 to 145 atoms): 159 to 3,665 s each on 8 vCPUs (AMD EPYC).", "relaxations of a reference crystal or molecule in each functional, in our DFT code, 8 runs (1 to 6 atoms): 8 to 46 s each on 8 vCPUs (AMD EPYC).", "a search for forms and paths with the learned potential PET-MAD-S 1.6, which only proposes structures (145 atoms): 6,422 s on 8 vCPUs (AMD EPYC).", "a stretch of the search for the lowest path, which is many r²SCAN relaxations and elastic bands, in our DFT code (145 atoms): 1,889 s on 16 vCPUs (AMD EPYC).", "single points in HSE06, in our DFT code (145 atoms): 79 s on one H100."]}